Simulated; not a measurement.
{"film": "amorphous In–Zn oxide (In:Zn = 1:3)", "defect": "one Cl in place of an O", "series": "Cl atoms in place of O in amorphous In–Zn oxide (In:Zn = 1:3), from site to site", "method": "Plane-wave PAW DFT in our DFT code, at the one k-point (¼, ¼, ¼) and at the film's own fixed lattice. r²SCAN found the structures, with the middle of a smooth cutoff at 330 eV in the searches and then at 540 eV. HSE06, DD-PBE0 and HISS are single points at those structures, at 510 eV. DD-PBE0 has 1/ε∞ = 0.252 of exact exchange, by the film's calculated ε∞, and HISS is a double range-separated hybrid. An even number of electrons was relaxed without spin, and then tested for a lower magnetic state in r²SCAN, but not in the hybrids. \"HSE06, relaxed\" is no single point, but has each structure converged again in HSE06. At each charge DFT relaxed starting structures about the site. Where a first round of those gave a form of the wanted sort, with an even number of electrons, a learned potential proposed more. The lowest form of that sort was taken, which needn't be the lowest in the cell. Where hops were searched, it then settled, step by step, into any lower minimum that it reaches with its charge kept, either over less than 0.2 eV or, if that minimum is no hop away, by a way no higher than its lowest hop. The film wasn't annealed about it. At +1 it's the ion Cl⁻ at the chosen O's site, or within 2.5 Å of it. At −1, r²SCAN searched for a form that traps two further electrons on metals, of which one lies within 4.2 Å of that site or of the ion. Where there is none, or the level (+1/−1) lies over the conduction edge, it's a shallow donor as far as this search shows, and any such trap is at most metastable. Its starts had the ion at or beside its site, so that form and level are for an ion that has had no time to diffuse away. Parting into a neutral vacancy and a distant ion is often lower, and is estimated apart, where both were calculated. That adds the vacancy's formation energy to that of the added ion that is its cell's lowest in r²SCAN, with no interaction or barrier. Charge 0 wasn't searched, since all three traps of one electron that we tested gave it to the band in a larger cell. A hop moves the defect by over 1.5 Å, or changes which anions are bonded to each other. It keeps its charge all the way, and in r²SCAN has a barrier back of at least 0.15 eV. Ways on which the charge leaves for a band weren't aimed at, and don't count. A move of under 2.5 Å counts only if the ion both loses a metal and gains one. Changing places with an O was hardly searched. A hop may only cross the void that it's in, and leaving that can take several times as much, so the lowest doesn't show how mobile it is. Its hops were aimed at places between the film's atoms. Most leave its own site vacant, though an O may move in. Those by way of a second vacancy, which may be far lower, weren't searched. A hop's barrier is r²SCAN's highest saddle over the start, with no zero-point energy or correction for images. Where it has several, those within 0.1 eV of that one were tested too, and some lower ones, as where its prefactor is large. Its rate adds the waiting time over any of them that lengthens the wait by a quarter or more in some method. An untested one may still be the slowest. A rate is along that one way, and counts no time in any minimum but the start. A hop's end may fall further. A single hop may be undone, so these aren't the activation energies of diffusion. Climbing-image nudged elastic bands (NEBs) ran towards the likeliest neighbouring minima. A saddle was sought at each hump, and any that converged was relaxed down both sides, until saddles, or NEBs with no hump, joined the two ends, or a few rounds had run. The lowest hops found are given, with each sort of end in turn. Rates are from harmonic transition-state theory with quantum modes and no thermal expansion, times Skodje and Truhlar's tunnelling factor for a parabolic barrier. A prefactor is one saddle's rate divided by exp(−barrier/kT), so it includes the zero-point energy, which the barrier leaves out. Every method's rate has r²SCAN's prefactor, in which any other mode within 15 cm⁻¹ of zero counts as 15. The modes are the whole cell's, at the lower cutoff. Structures and charges are r²SCAN's. A way that was still unjoined after a few rounds of NEBs was dropped, unless those put it under every joined hop, in which case more were run. In, Ga and Zn count as bonded to O, F or N within 2.65, 2.35 and 2.5 Å, and to Cl within 0.35 more. Two anions are bonded within 2.1 Å, or 2.3 with Cl. A metal's count of O leaves out an added O₂. Its bond to O is broken or made if it passes that length by 0.15 Å on both sides.", "film's_making": "The film is modelled by 7 cubic, periodic and stoichiometric cells of 153 atoms, with no surface and no hydrogen of their own. A learned potential cooled each from a melt, at 30 K/ps from 1,900 to 700 K, at no pressure. Most compositions were cooled more slowly, but those like this one then tend to crystallise. 3 more of this film's cells were dropped for beginning to crystallise. r²SCAN relaxed the cells to zero pressure, though a cube keeps a shear stress of about 1 GPa, and aged them: it put a vacancy (neutral, and +2) or a proton at each O, or a hydride beside each metal atom, relaxed, undid that and relaxed again, and kept any form that was over 0.04 eV lower with no O–O or metal–metal bond. A wider search can still find lower ones. A sputtered or ALD film isn't made so, and its structure may differ.", "known_errors": "At 14 sites of seven such defects in two compositions, r²SCAN's search was repeated with about twice the starts and paths. Two, of F and Cl in an O's place, found lower starts and hadn't ended. Of the others' 14 lowest barriers, eight stayed within 0.05 eV, and six fell, by 3 to 23%, so a lower hop is often missed. Converged again in cells four times as large, in r²SCAN at the lower cutoff, 13 barriers moved by 0.06 eV (root mean square; 4% of their mean), and one of them by about 20%. Another, which moves 26 atoms, didn't converge there. At the same structures, 94 r²SCAN barriers, none of them O₂'s, differed in VASP by 0.05 eV (root mean square; 4% of their mean), and the oxide ion's by 9%. Against the RPA at the same structures, 131 barriers of F, Cl, N₂ and the oxide ion differed by 8% in r²SCAN, 4% in HSE06, 5% in DD-PBE0 and 14% in HISS (root mean squares, over their mean of 1.3 eV). These defects' prefactors weren't tested, and nor was the harmonic approximation.", "lab_check": "We know of no measured barrier or rate that is surely this defect's, so these values are unchecked.", "cell": {"atoms": "In18 Zn54 O81", "side_Å": 12.27, "film's_density_g/cm³": 6.03}, "site": "cell 2, site 141 (InZn3), an O that was chosen at random, apart from its cell's others", "charges": [{"charge": "+1", "start": {"it_is": "a chloride ion", "its_anions": [{"atom": "Cl", "its_metals_(and_how_many_O_each_has)": "Zn at 2.30 Å (3 O), Zn at 2.33 Å (3 O), Zn at 2.41 Å (3 O), In at 2.61 Å (5 O)", "Bader_charge_e": -0.63}]}, "search": "18 relaxations at neighbouring places, 21 NEBs and 7 saddles, some of which may be the same", "hops": [{"hop": "Cl changes places with an O", "its_move_Å": 3.4, "its_metals": {"kept": "In", "lost": "Zn3", "gained": "InZn"}, "from_its_site_at_the_start_and_the_end_Å": [0.2, 3.4], "an_O_ends_within_1_Å_of_where_it_was": true, "saddles_on_the_way": 5, "film's_change": {"furthest_move": "Cl by 3.40 Å", "move_over_0.5_Å": "1 Cl, 9 O, 13 Zn and 2 In", "bonds_broken": "5 In–O and 15 Zn–O", "bonds_made": "3 In–O and 15 Zn–O"}, "saddle": {"its_unstable_mode_moves_most": "Cl", "its_anions": [{"atom": "Cl", "its_metals_(and_how_many_O_each_has)": "Zn at 2.43 Å (3 O), Zn at 2.61 Å (4 O), In at 2.64 Å (5 O), In at 2.78 Å (5 O), Zn at 2.83 Å (4 O)", "Bader_charge_e": -0.67}], "atoms_within_3.5_Å_of_the_moving_Cl_xyz": "Cl 0.00 0.00 0.00; Zn -1.76 1.01 1.34; Zn 0.94 -2.31 0.77; In 2.38 1.06 0.39; In -2.37 -0.87 -1.15; O 2.25 -0.94 1.37; Zn -0.94 2.29 -1.37; O 0.97 2.41 -1.23; O -0.96 -2.62 1.05; O -1.94 0.84 -2.24; O -2.98 -0.41 0.81; O -2.24 2.44 0.21; O -1.09 -1.86 -2.66", "imaginary_wavenumber_cm⁻¹": 17}, "end": {"it_is": "a chloride ion", "its_anions": [{"atom": "Cl", "its_metals_(and_how_many_O_each_has)": "Zn at 2.26 Å (3 O), In at 2.58 Å (5 O), In at 2.60 Å (5 O)", "Bader_charge_e": -0.65}]}, "end_over_the_start_eV": {"r²SCAN": 0.49, "HSE06": 0.55, "DD-PBE0": 0.55, "HISS": 0.58, "HSE06, relaxed": 0.55}, "barrier_eV": {"r²SCAN": 2.82, "HSE06": 2.84, "DD-PBE0": 2.84, "HISS": 2.87, "HSE06, relaxed": 2.84}, "barrier's_range_across_methods": {"eV": 0.05, "percent_of_their_mean": 2}, "zero-point_change_eV": 0.03, "rates": {"100 °C": {"prefactor_THz": 3.3, "log10_of_the_rate_per_second": {"r²SCAN": -25.6, "HSE06": -25.8, "DD-PBE0": -25.9, "HISS": -26.3, "HSE06, relaxed": -25.8}, "range_in_decades": 0.6}, "250 °C": {"prefactor_THz": 4.2, "log10_of_the_rate_per_second": {"r²SCAN": -14.6, "HSE06": -14.7, "DD-PBE0": -14.8, "HISS": -15.0, "HSE06, relaxed": -14.7}, "range_in_decades": 0.5}, "400 °C": {"prefactor_THz": 4.6, "log10_of_the_rate_per_second": {"r²SCAN": -8.5, "HSE06": -8.6, "DD-PBE0": -8.6, "HISS": -8.8, "HSE06, relaxed": -8.6}, "range_in_decades": 0.4}}, "notes": ["Much of the cell rearranges on the way, so its barrier and prefactor may depend strongly on the cell's size."]}], "barriers_of_the_other_hops_that_were_found,_in_r²SCAN_at_the_lower_cutoff_eV": [3.42], "notes": ["r²SCAN's search also met a minimum 0.72 eV under the start, with the defect 3.1 Å away and 9 of the atoms moved by over 0.5 Å."]}], "note_on_the_runs": "A run of rough relaxations has up to four, with the time of all and the steps of the longest.", "run_times": ["rough r²SCAN relaxations of a search, in our DFT code, 5 runs (153 atoms): 530 to 1,680 s each on 4 vCPUs (AMD EPYC, Intel Xeon).", "rough r²SCAN bands, with their saddles and descents, in our DFT code, 21 runs (153 atoms): 154 to 2,395 s each on 4 vCPUs (AMD EPYC, Intel Xeon).", "r²SCAN saddle search and single point, in our DFT code (153 atoms): 292 s on 8 vCPUs (AMD EPYC).", "single points in HSE06, DD-PBE0, HISS, with the search for lower states, in our DFT code, 2 runs (153 atoms): 511 to 535 s each on 16 vCPUs (AMD EPYC).", "HSE06 saddle search and single point, in our DFT code (153 atoms): 1,060 s on 16 vCPUs (Intel Xeon).", "r²SCAN relaxation and single point, in our DFT code (153 atoms): 147 s on 8 vCPUs (Intel Xeon).", "HSE06 relaxation and single point, in our DFT code (153 atoms): 320 s on 16 vCPUs (AMD EPYC).", "the whole cell's rough r²SCAN force constants, by finite differences, in our DFT code, 2 runs (153 atoms): 145 to 156 s each on one H100."]}